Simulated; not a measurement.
{"material": "Cm B₄C(010) on P-3m1 Nd₂O₂S(01-11)", "family": "junctions of semiconductors and insulators", "design": {"substrate": "Nd2O2S", "film": "B4C", "fit": 1}, "method": "One abrupt interface between two stoichiometric slabs in vacuum, at 0 K, with the film strained to the substrate. Indices are on the axes of each space group's standard setting. Each crystal was relaxed beforehand in r²SCAN+rVV10 in VASP. The learned potential PET-MAD ranked its faces and endings, and with D3 chose the arrangement, and but for magnetic metals and some other magnets set the film's thinning and inner displacements and each slab's far face, which DFT holds as they are. r²SCAN+rVV10 in our DFT code (PAW, 480 eV, dipole correction) relaxed up to 6 Å on each side of the interface, and the same atoms of each slab alone, for up to three pairs of endings. The values are those of the pair with the highest work of separation less the cost of its two cuts, which is the potential's less what the bare slabs gain in DFT. That pair's bare film is then compared, by its shape, with a table, made once beforehand, of the substrates that this library's calculations relaxed for the same cut of its face. Here the most like of them lies clearly above the lowest in a cell that tiles this one, of those with no more paired anions. So the film is also started from that lowest slab, strained to fit, and relaxed and run in the same way as the search's. It ends 0.20 J/m² lower, so the work of separation, the film's bare levels and the dipole are that film's. The field that carries the film's band edges to the interface in the joined cell is still fitted with the search's own film. Band edges are those of the unstrained bulk crystals in HSE06, plus any spin–orbit shift, lined up by the atoms' potentials in each slab's middle, and followed to the interface along any field there. The spin–orbit shifts of Nd₂O₂S are from r²SCAN in VASP.", "check_against_measurements": {"summary": "The valence offsets were compared with published measurements on 103 pairs, whatever face was measured, and the conduction offsets on 40, many of them derived from measured gaps. They were 0.91 and 0.93 eV off (root mean square). Half of the valence offsets were within 0.38 eV, but 19 missed by over 1 eV, and the worst by 3.9 eV. Sorted afterwards, those with a face that is said to be made neutral by a partly filled plane, or with a warning of a field, did no better than predicting no change, and those with a gap of over 6 eV were about 1.2 eV off. The work and the dipole are unchecked. About a fifth of the library was added after this comparison: most of its magnets, ordered alloys and semimetals, every crystal of over 24 atoms, and those with Pr, Nd or a noble gas.", "properties": {"valence offset": {"bar": "missed, with a mean error in a change of 0.92 eV, against a bar of 0.35 and 1.76 for predicting no change", "least_change_taken_as_resolved": "0.95 eV"}, "conduction offset": {"bar": "missed, with a mean error in a change of 0.70 eV, against a bar of 0.35 and 1.42 for predicting no change", "least_change_taken_as_resolved": "0.95 eV"}}}, "warnings": ["The 4f electrons of Nd are held in the core, as for a trivalent atom, by pslibrary's PAW files with an added f projector that was set by agreement with VASP.", "In real Nd₂O₂S, 4f levels can lie inside this gap, which may then be narrower by half an eV or more, and neither code has them.", "B₄C is a small ordered cell, which stands for a crystal whose mixed atoms are usually disordered. Its gap and band edges may differ from a random one's by a few tenths of an eV.", "Real boron carbide's gap is much narrower than any ordered cell's.", "Nothing tests how far the two crystals would react in time, or whether this interface could be grown. Other faces, endings or oxygen contents can give very different values."], "caution": "Some of these results are doubtful; see the notes after them.", "substrate": {"formula": "Nd2O2S", "space_group": "P-3m1", "lattice_lengths_A": [3.958, 3.958, 6.808], "face": "(01-11)", "cells_in_the_ending": 1, "outer_planes_before_relaxing": "O, NdS at 0.8 Å, Nd at 1.1 Å, O at 1.8 Å", "on_the_relaxed_bare_face": "each element's outermost atom lies at a depth of 0.0 Å for O, 0.6 Å for Nd and 0.6 Å for S", "hse06_gap_eV": 3.89, "r2scan_rvv10_gap_without_spin_orbit_coupling_eV": 3.18, "spin_orbit_coupling_included": true, "bare_ionisation_energy_eV": 5.86, "bare_electron_affinity_eV": 1.97}, "film": {"formula": "B4C", "space_group": "Cm", "lattice_lengths_A": [8.747, 5.592, 5.041], "face": "(010)", "cells_in_the_ending": 1, "outer_planes_before_relaxing": "B₂, B₂ at 0.5 Å, B₄C₃ at 1.4 Å, B₂ at 2.3 Å", "on_the_relaxed_bare_face": "each element's outermost atom lies at a depth of 0.0 Å for B and 1.1 Å for C", "note": "The lattice lengths are the unstrained crystal's, and the bare levels the strained film's.", "hse06_gap_eV": 3.78, "r2scan_rvv10_gap_without_spin_orbit_coupling_eV": 3.19, "spin_orbit_coupling_included": false, "bare_ionisation_energy_eV": 6.55, "bare_electron_affinity_eV": 2.76}, "fit": "3 cells of B₄C(010) on 4 of Nd₂O₂S(01-11), with [102] along [10-1-1], in 120.7 Å² and 390 atoms; the film is strained by +4.6% and −0.5% in the plane and −0.3% along its normal", "values": {"valence_offset_eV": 1.39, "conduction_offset_eV": 1.28, "work_of_separation_J_per_m2": 1.48, "shortest_distance_across_A": 1.36, "interface_dipole_eV": 2.07, "alignment": "staggered (type II), with the lower conduction edge in Nd₂O₂S and the higher valence edge in B₄C"}, "standard_errors": {}, "definitions": {"valence_offset_eV": "The film's valence edge less the substrate's.", "conduction_offset_eV": "The film's conduction edge less the substrate's.", "work_of_separation_J_per_m2": "The energy to part the interface into two relaxed slabs, with the film still strained.", "shortest_distance_across_A": "The shortest distance between an atom of the substrate and one of the film.", "interface_dipole_eV": "How far joining raises the film's levels against the substrate's, from where a common vacuum level puts them."}, "search": ["the learned potential PET-MAD, with D3's dispersion, relaxed 32 placings of 2 pairs of endings, and has a work of separation of 1.78 J/m² for this one, against its own bare slabs", "Nd₂O₂S ends, before relaxing and in one cell of its face, in O, NdS at 0.8 Å, Nd at 1.1 Å, O at 1.8 Å", "B₄C ends, before relaxing and in one cell of its face, in B₂, B₂ at 0.5 Å, B₄C₃ at 1.4 Å, B₂ at 2.3 Å", "the potential has no spin, and was given La in place of Nd"], "other_endings": ["with B₄C ending in B, B₂ at 0.5 Å, B at 1.0 Å, B₄C₃ at 1.9 Å (the cut goes through a plane of B₂, and leaves it partly filled, with B), the search's own cells rank 0.54 J/m² behind in the same DFT, and that pair was taken no further"], "bonding": "shortest distance across 1.36 Å (B–O, the film's atom first); contacts within 1.17 times their covalent radii and 0.7 Å of both atoms' shortest: B–O 3.3 per nm² at 1.36–1.46 Å, B–S 1.7 per nm² at 1.92–1.99 Å, C–Nd 2.5 per nm² at 2.49–3.00 Å, B–Nd 7.5 per nm² at 2.56–3.33 Å", "structure": {"cell_A": [[5.936, 7.622, 0.0], [-9.894, 7.622, 0.0], [0.0, 0.0, 50.4]], "symbols": "O Nd S Nd O O Nd S Nd O O Nd S Nd O O Nd S Nd O O Nd S Nd O O Nd S Nd O O Nd S Nd O O Nd S Nd O O Nd S Nd O O Nd S Nd O O Nd S Nd O O Nd S Nd O O Nd S Nd O O Nd S Nd O O Nd S Nd O O Nd S Nd O O Nd S Nd O O Nd S Nd O O Nd S Nd O O Nd S Nd O O Nd S Nd O O Nd S Nd O O Nd S Nd O O Nd S Nd O B B B B B B B B C C C B B B B B B B B B B B B C C C B B B B B B B B B B B B C C C B B B B B B B B B B B B C C C B B B B B B B B B B B B C C C B B B B B B B B B B B B C C C B B B B B B B B B B B B C C C B B B B B B B B B B B B C C C B B B B B B B B B B B B C C C B B B B B B B B B B B B C C C B B B B B B B B B B B B C C C B B B B B B B B B B B B C C C B B B B B B B B B B B B C C C B B B B B B B B B B B B C C C B B B B B B B B B B B B C C C B B B B B B B B B B B B C C C B B B B B B B B B B B B C C C B B B B B B B B B B B B C C C B B B B", "substrate_atoms": 120, "positions_from_the_learned_potential_A": [[-1.98, 11.06, 7.64], [-3.96, 9.97, 8.22], [-1.98, 7.67, 8.25], [-1.98, 13.11, 8.65], [-3.96, 12.07, 9.43], [-3.96, 9.46, 10.58], [-1.98, 8.37, 11.35], [-7.92, 6.16, 11.55], [-3.96, 11.57, 11.74], [-1.98, 10.47, 12.47], [-1.98, 7.91, 13.78], [-7.92, 6.84, 14.53], [-3.96, 12.25, 14.69], [-1.98, 10.03, 14.85], [-3.96, 8.96, 15.59], [-7.92, 6.37, 16.84], [-3.96, 12.92, 17.59], [-1.98, 10.7, 17.75], [-3.96, 8.49, 17.91], [-3.96, 15.04, 18.65], [-3.92, 12.44, 19.95], [-2.0, 11.33, 20.75], [-4.04, 9.16, 21.0], [-3.97, 14.59, 21.01], [-1.98, 13.52, 21.86], [-2.2, 10.89, 23.12], [-3.84, 9.63, 24.22], [-6.37, 7.64, 25.03], [-2.23, 13.01, 24.11], [-3.81, 11.67, 25.54], [-3.96, 3.44, 7.64], [-0.0, 9.97, 8.22], [1.98, 7.67, 8.25], [-3.96, 5.49, 8.65], [0.0, 12.07, 9.43], [0.0, 9.46, 10.58], [1.98, 8.37, 11.35], [-3.96, 6.16, 11.55], [0.0, 11.57, 11.74], [1.98, 10.47, 12.47], [1.98, 7.91, 13.78], [-3.96, 6.84, 14.53], [-5.94, 4.62, 14.69], [1.98, 10.03, 14.85], [0.0, 8.96, 15.59], [-3.96, 6.37, 16.84], [-5.94, 5.3, 17.59], [-3.96, 3.08, 17.75], [-0.0, 8.49, 17.91], [-5.94, 7.42, 18.65], [-5.93, 4.84, 19.99], [-3.98, 3.77, 20.91], [0.0, 9.19, 20.95], [-5.96, 6.94, 21.01], [-4.13, 5.88, 22.06], [-3.88, 3.36, 23.44], [-0.02, 9.72, 24.0], [-2.0, 7.56, 23.76], [-4.03, 5.46, 24.48], [-0.31, 12.06, 24.91], [-5.94, 11.06, 7.64], [-7.92, 9.97, 8.22], [-5.94, 7.67, 8.25], [3.96, 5.49, 8.65], [1.98, 4.45, 9.43], [-7.92, 9.46, 10.58], [-5.94, 8.37, 11.35], [3.96, 6.16, 11.55], [1.98, 3.95, 11.74], [-5.93, 10.47, 12.47], [-5.94, 7.91, 13.78], [3.96, 6.84, 14.53], [1.98, 4.62, 14.69], [-5.94, 10.03, 14.85], [-7.92, 8.96, 15.59], [3.96, 6.37, 16.84], [1.98, 5.3, 17.59], [-5.94, 10.7, 17.75], [-7.92, 8.49, 17.91], [1.98, 7.42, 18.65], [2.04, 4.8, 19.94], [-5.91, 11.44, 20.83], [-7.89, 9.17, 20.93], [2.08, 7.01, 20.99], [4.02, 5.93, 21.66], [-5.92, 10.98, 23.58], [-7.88, 9.82, 23.78], [5.66, 7.38, 24.11], [3.9, 5.05, 25.35], [1.63, 4.73, 25.58], [-0.0, 3.44, 7.64], [-1.98, 2.34, 8.22], [-0.0, 0.05, 8.25], [-0.0, 5.49, 8.65], [-1.98, 4.45, 9.43], [-1.98, 1.83, 10.58], [-0.0, 0.74, 11.35], [-0.0, 6.16, 11.55], [-1.98, 3.95, 11.74], [0.0, 2.85, 12.47], [-0.0, 0.28, 13.78], [0.0, 6.84, 14.53], [-1.98, 4.62, 14.69], [-0.0, 2.4, 14.85], [3.96, 8.96, 15.59], [-0.0, 6.37, 16.84], [-1.98, 5.3, 17.59], [0.0, 3.08, 17.75], [3.96, 8.49, 17.91], [-1.98, 7.42, 18.65], [-2.1, 4.83, 20.0], [-0.01, 3.75, 20.63], [-1.94, 1.61, 21.01], [-2.07, 6.98, 21.01], [0.01, 5.95, 21.53], [0.12, 3.32, 23.04], [-1.87, 2.25, 24.16], [2.16, 7.68, 23.97], [0.26, 5.62, 23.79], [-1.7, 4.6, 24.8], [2.44, 8.83, 42.74], [-3.02, 2.77, 42.76], [1.42, 10.03, 42.24], [-1.99, 1.58, 42.23], [1.38, 8.46, 41.45], [-3.73, 3.78, 41.47], [-1.97, 3.19, 41.47], [-0.93, 8.36, 41.68], [3.12, 7.95, 41.45], [-2.05, 9.15, 41.34], [0.19, 7.54, 41.35], [-1.8, 1.55, 40.52], [1.25, 10.07, 40.51], [-1.84, 10.06, 40.11], [-0.04, 6.66, 40.11], [-2.99, 2.86, 40.04], [2.44, 8.77, 40.02], [-1.71, 6.26, 39.57], [-0.18, 10.45, 39.56], [-1.51, 4.7, 38.67], [-0.78, 7.56, 38.67], [0.96, 6.93, 38.67], [3.38, 7.07, 38.63], [-1.15, 9.27, 38.66], [2.23, 7.94, 38.66], [-2.72, 3.66, 38.68], [-0.17, 10.45, 37.77], [-1.71, 6.26, 37.76], [2.45, 8.78, 37.32], [-2.99, 2.86, 37.3], [-0.03, 6.67, 37.25], [-1.84, 10.06, 37.24], [1.26, 10.07, 36.79], [-1.82, 1.56, 36.78], [1.46, 8.51, 35.88], [-3.76, 3.75, 35.88], [-2.02, 3.14, 35.88], [-0.92, 8.34, 35.89], [3.13, 8.02, 35.88], [-2.07, 9.21, 35.88], [0.25, 7.47, 35.88], [-1.82, 1.56, 34.98], [1.26, 10.07, 34.97], [-1.84, 10.06, 34.53], [-0.03, 6.67, 34.52], [-2.99, 2.86, 34.46], [2.45, 8.79, 34.45], [-1.71, 6.25, 34.01], [-0.17, 10.45, 34.0], [-1.51, 4.69, 33.1], [-0.79, 7.56, 33.1], [0.95, 6.95, 33.1], [3.37, 7.07, 33.1], [-1.16, 9.29, 33.1], [2.22, 7.94, 33.1], [-2.72, 3.66, 33.1], [-0.17, 10.45, 32.2], [-1.71, 6.26, 32.19], [2.45, 8.78, 31.74], [-2.99, 2.86, 31.73], [-0.03, 6.67, 31.68], [-1.84, 10.06, 31.66], [1.26, 10.07, 31.22], [-1.82, 1.56, 31.21], [1.46, 8.51, 30.33], [-3.74, 3.74, 30.31], [-2.0, 3.1, 30.31], [-0.91, 8.36, 30.35], [3.13, 7.98, 30.33], [-2.07, 9.22, 30.32], [0.25, 7.49, 30.33], [-1.83, 1.51, 29.44], [1.27, 10.04, 29.45], [-1.86, 10.07, 28.99], [-0.04, 6.66, 29.0], [-2.98, 2.8, 28.86], [2.42, 8.74, 28.88], [-1.74, 6.25, 28.62], [-0.14, 10.39, 28.53], [-1.5, 4.67, 27.6], [-0.84, 7.57, 27.63], [0.88, 6.92, 27.48], [3.38, 7.15, 27.4], [-1.16, 9.24, 27.62], [2.14, 7.79, 27.67], [-2.68, 3.69, 27.62], [-0.16, 10.3, 26.82], [-1.89, 6.35, 26.96], [-0.32, 6.63, 26.25], [-1.68, 9.98, 26.16], [-4.81, 6.29, 42.74], [-4.34, 7.85, 42.76], [-5.84, 7.49, 42.24], [-3.31, 6.66, 42.23], [-5.87, 5.92, 41.45], [-5.05, 8.87, 41.47], [-3.29, 8.27, 41.47], [-2.25, 13.44, 41.68], [-4.14, 5.41, 41.45], [-3.37, 14.23, 41.34], [-1.13, 12.63, 41.35], [-3.12, 6.63, 40.52], [-6.01, 7.53, 40.51], [-9.1, 7.52, 40.11], [-1.36, 11.74, 40.11], [-4.31, 7.95, 40.04], [-4.81, 6.23, 40.02], [-3.03, 11.34, 39.57], [-7.43, 7.91, 39.56], [-2.83, 9.79, 38.67], [-2.1, 12.65, 38.67], [-0.36, 12.01, 38.67], [-3.87, 4.53, 38.63], [-8.41, 6.73, 38.66], [-5.03, 5.4, 38.66], [-4.04, 8.74, 38.68], [-7.43, 7.91, 37.77], [-3.03, 11.34, 37.76], [-4.8, 6.24, 37.32], [-4.31, 7.94, 37.3], [-1.35, 11.75, 37.25], [-9.09, 7.52, 37.24], [-6.0, 7.52, 36.79], [-3.14, 6.64, 36.78], [-5.8, 5.96, 35.88], [-5.07, 8.83, 35.88], [-3.34, 8.22, 35.88], [-2.24, 13.42, 35.89], [-4.13, 5.48, 35.88], [-3.39, 14.29, 35.88], [-1.07, 12.55, 35.88], [-3.14, 6.64, 34.98], [-6.0, 7.53, 34.97], [-9.09, 7.51, 34.53], [-1.34, 11.75, 34.52], [-4.31, 7.94, 34.46], [-4.8, 6.24, 34.45], [-3.03, 11.34, 34.01], [-7.43, 7.91, 34.0], [-2.83, 9.78, 33.1], [-2.11, 12.64, 33.1], [-0.37, 12.03, 33.1], [-3.89, 4.53, 33.1], [-8.42, 6.75, 33.1], [-5.04, 5.4, 33.1], [-4.04, 8.74, 33.1], [-7.43, 7.91, 32.2], [-3.03, 11.34, 32.19], [-4.8, 6.24, 31.74], [-4.31, 7.94, 31.73], [-1.35, 11.75, 31.68], [-9.09, 7.52, 31.66], [-6.0, 7.52, 31.22], [-3.14, 6.64, 31.21], [-5.8, 5.99, 30.3], [-5.06, 8.84, 30.29], [-3.34, 8.22, 30.31], [-2.23, 13.42, 30.32], [-4.13, 5.47, 30.32], [-3.37, 14.3, 30.29], [-1.07, 12.56, 30.31], [-3.16, 6.64, 29.47], [-5.99, 7.55, 29.35], [-9.06, 7.48, 28.9], [-1.31, 11.75, 28.96], [-4.31, 7.98, 28.84], [-4.79, 6.27, 28.85], [-2.98, 11.39, 28.39], [-7.42, 7.9, 28.33], [-2.8, 9.78, 27.48], [-1.97, 12.67, 27.52], [-0.23, 11.97, 27.62], [-3.85, 4.48, 27.38], [-8.34, 6.71, 27.54], [-4.95, 5.3, 27.66], [-4.05, 8.9, 27.59], [-7.75, 7.93, 26.48], [-2.79, 11.39, 26.55], [-1.01, 11.64, 26.14], [-9.55, 7.97, 25.78], [-6.13, 11.37, 42.74], [-5.66, 12.93, 42.76], [2.74, 4.94, 42.24], [-4.63, 11.74, 42.23], [-7.19, 11.01, 41.45], [3.52, 6.33, 41.47], [-4.61, 13.35, 41.47], [0.39, 3.28, 41.68], [-5.46, 10.49, 41.45], [-0.73, 4.07, 41.34], [1.51, 2.46, 41.35], [-4.44, 11.71, 40.52], [2.57, 4.99, 40.51], [-0.52, 4.98, 40.11], [-8.61, 9.2, 40.11], [-5.63, 13.03, 40.04], [-6.13, 11.31, 40.02], [-0.39, 1.17, 39.57], [1.14, 5.37, 39.56], [-4.15, 14.87, 38.67], [0.54, 2.48, 38.67], [-7.61, 9.47, 38.67], [-5.19, 9.61, 38.63], [0.17, 4.19, 38.66], [-6.34, 10.48, 38.66], [4.54, 6.2, 38.68], [1.15, 5.37, 37.77], [-0.39, 1.17, 37.76], [-6.12, 11.33, 37.32], [-5.63, 13.02, 37.3], [-8.6, 9.21, 37.25], [-0.52, 4.97, 37.24], [2.58, 4.98, 36.79], [-4.46, 11.72, 36.78], [-7.12, 11.05, 35.88], [3.5, 6.29, 35.88], [-4.66, 13.3, 35.88], [0.4, 3.26, 35.89], [-5.45, 10.56, 35.88], [-0.75, 4.13, 35.88], [1.57, 2.39, 35.88], [-4.46, 11.72, 34.98], [2.58, 4.99, 34.97], [-0.52, 4.97, 34.53], [-8.6, 9.21, 34.52], [-5.63, 13.02, 34.46], [-6.12, 11.33, 34.45], [-0.39, 1.17, 34.01], [1.15, 5.37, 34.0], [-4.15, 14.86, 33.1], [0.53, 2.47, 33.1], [-7.62, 9.49, 33.1], [-5.21, 9.61, 33.1], [0.16, 4.21, 33.1], [-6.36, 10.48, 33.1], [4.53, 6.2, 33.1], [1.15, 5.37, 32.2], [-0.39, 1.17, 32.19], [-6.12, 11.33, 31.74], [-5.63, 13.02, 31.73], [-8.6, 9.21, 31.68], [-0.52, 4.97, 31.66], [2.58, 4.98, 31.22], [-4.46, 11.72, 31.21], [-7.1, 11.05, 30.29], [3.51, 6.29, 30.31], [-4.64, 13.3, 30.29], [0.43, 3.22, 30.35], [-5.43, 10.55, 30.29], [-0.73, 4.09, 30.36], [1.6, 2.37, 30.3], [-4.45, 11.74, 29.38], [2.58, 5.0, 29.39], [-0.51, 4.95, 29.03], [-8.57, 9.2, 28.94], [-5.64, 13.05, 28.86], [-6.13, 11.33, 28.81], [-0.4, 1.17, 28.5], [1.12, 5.34, 28.46], [-4.13, 14.86, 27.41], [0.5, 2.53, 27.63], [-7.65, 9.55, 27.43], [-5.24, 9.65, 27.33], [0.14, 4.16, 27.71], [-6.37, 10.49, 27.48], [4.52, 6.31, 27.55], [0.81, 5.18, 26.64], [-0.46, 1.31, 26.82], [1.07, 1.76, 26.18], [-1.37, 5.39, 25.86]], "relaxed_positions_A": [[-1.98, 11.06, 7.64], [-3.96, 9.97, 8.22], [-1.98, 7.67, 8.25], [-1.98, 13.11, 8.65], [-3.96, 12.07, 9.43], [-3.96, 9.46, 10.58], [-1.98, 8.37, 11.35], [-7.92, 6.16, 11.55], [-3.96, 11.57, 11.74], [-1.98, 10.47, 12.47], [-1.98, 7.91, 13.78], [-7.92, 6.84, 14.53], [-3.96, 12.25, 14.69], [-1.98, 10.03, 14.85], [-3.96, 8.96, 15.59], [-7.92, 6.37, 16.84], [-3.96, 12.92, 17.59], [-1.98, 10.7, 17.75], [-3.96, 8.49, 17.91], [-3.96, 15.04, 18.65], [-3.93, 12.43, 19.89], [-2.01, 11.34, 20.63], [-4.04, 9.14, 20.9], [-3.98, 14.56, 20.95], [-1.99, 13.51, 21.71], [-2.15, 10.87, 22.92], [-3.84, 9.61, 23.99], [-6.33, 7.62, 24.68], [-2.18, 12.95, 23.9], [-3.69, 11.59, 25.29], [-3.96, 3.44, 7.64], [-0.0, 9.97, 8.22], [1.98, 7.67, 8.25], [-3.96, 5.49, 8.65], [0.0, 12.07, 9.43], [0.0, 9.46, 10.58], [1.98, 8.37, 11.35], [-3.96, 6.16, 11.55], [0.0, 11.57, 11.74], [1.98, 10.47, 12.47], [1.98, 7.91, 13.78], [-3.96, 6.84, 14.53], [-5.94, 4.62, 14.69], [1.98, 10.03, 14.85], [0.0, 8.96, 15.59], [-3.96, 6.37, 16.84], [-5.94, 5.3, 17.59], [-3.96, 3.08, 17.75], [0.0, 8.49, 17.91], [-5.94, 7.42, 18.65], [-5.94, 4.83, 19.91], [-3.97, 3.8, 20.8], [-0.01, 9.22, 20.79], [-5.95, 6.92, 20.94], [-4.11, 5.9, 21.89], [-3.9, 3.36, 23.21], [-0.0, 9.78, 23.62], [-1.96, 7.61, 23.63], [-4.01, 5.47, 24.42], [-0.24, 12.03, 24.67], [-5.94, 11.06, 7.64], [-7.92, 9.97, 8.22], [-5.94, 7.67, 8.25], [3.96, 5.49, 8.65], [1.98, 4.45, 9.43], [-7.92, 9.46, 10.58], [-5.94, 8.37, 11.35], [3.96, 6.16, 11.55], [1.98, 3.95, 11.74], [-5.93, 10.47, 12.47], [-5.94, 7.91, 13.78], [3.96, 6.84, 14.53], [1.98, 4.62, 14.69], [-5.94, 10.03, 14.85], [-7.92, 8.96, 15.59], [3.96, 6.37, 16.84], [1.98, 5.3, 17.59], [-5.94, 10.7, 17.75], [-7.92, 8.49, 17.91], [1.98, 7.42, 18.65], [2.02, 4.77, 19.88], [-5.9, 11.44, 20.77], [-7.89, 9.14, 20.85], [2.07, 6.99, 20.92], [3.99, 5.94, 21.54], [-5.86, 10.92, 23.34], [-7.87, 9.88, 23.61], [5.68, 7.22, 24.11], [3.99, 4.78, 25.37], [1.69, 4.62, 25.3], [-0.0, 3.44, 7.64], [-1.98, 2.34, 8.22], [-0.0, 0.05, 8.25], [-0.0, 5.49, 8.65], [-1.98, 4.45, 9.43], [-1.98, 1.83, 10.58], [-0.0, 0.74, 11.35], [-0.0, 6.16, 11.55], [-1.98, 3.95, 11.74], [0.0, 2.85, 12.47], [0.0, 0.28, 13.78], [0.0, 6.84, 14.53], [-1.98, 4.62, 14.69], [0.0, 2.4, 14.85], [3.96, 8.96, 15.59], [0.0, 6.37, 16.84], [-1.98, 5.3, 17.59], [0.0, 3.08, 17.75], [3.96, 8.49, 17.91], [-1.98, 7.42, 18.65], [-2.08, 4.81, 19.92], [-0.01, 3.76, 20.57], [-1.95, 1.6, 20.92], [-2.07, 6.94, 20.95], [0.0, 5.95, 21.4], [0.12, 3.31, 22.89], [-1.95, 2.27, 23.93], [2.03, 7.75, 23.75], [0.28, 5.6, 23.63], [-1.72, 4.59, 24.51], [2.55, 8.79, 42.5], [-2.91, 2.73, 42.52], [1.53, 9.99, 41.99], [-1.89, 1.54, 41.99], [1.49, 8.43, 41.2], [-3.62, 3.75, 41.22], [-1.86, 3.15, 41.23], [-0.82, 8.32, 41.44], [3.23, 7.92, 41.2], [-1.94, 9.11, 41.09], [0.3, 7.51, 41.1], [-1.69, 1.51, 40.28], [1.36, 10.04, 40.26], [-1.73, 10.02, 39.87], [0.07, 6.62, 39.86], [-2.88, 2.83, 39.79], [2.55, 8.73, 39.77], [-1.6, 6.22, 39.32], [-0.07, 10.41, 39.31], [-1.4, 4.67, 38.42], [-0.67, 7.53, 38.42], [1.07, 6.9, 38.42], [3.49, 7.03, 38.39], [-1.04, 9.23, 38.42], [2.34, 7.9, 38.42], [-2.61, 3.62, 38.43], [-0.06, 10.42, 37.52], [-1.6, 6.22, 37.51], [2.56, 8.75, 37.07], [-2.89, 2.82, 37.06], [0.08, 6.63, 37.0], [-1.73, 10.02, 36.99], [1.37, 10.03, 36.55], [-1.71, 1.52, 36.54], [1.57, 8.47, 35.64], [-3.65, 3.71, 35.64], [-1.91, 3.1, 35.64], [-0.81, 8.3, 35.64], [3.23, 7.98, 35.64], [-1.96, 9.18, 35.64], [0.35, 7.43, 35.64], [-1.71, 1.52, 34.74], [1.37, 10.03, 34.73], [-1.73, 10.02, 34.28], [0.08, 6.63, 34.27], [-2.89, 2.82, 34.22], [2.56, 8.75, 34.2], [-1.6, 6.22, 33.76], [-0.06, 10.42, 33.75], [-1.4, 4.66, 32.85], [-0.68, 7.52, 32.85], [1.06, 6.91, 32.85], [3.48, 7.03, 32.85], [-1.05, 9.25, 32.85], [2.33, 7.91, 32.85], [-2.61, 3.62, 32.85], [-0.06, 10.42, 31.95], [-1.6, 6.22, 31.94], [2.56, 8.75, 31.5], [-2.89, 2.82, 31.48], [0.08, 6.63, 31.43], [-1.73, 10.02, 31.42], [1.37, 10.03, 30.97], [-1.71, 1.52, 30.96], [1.57, 8.47, 30.07], [-3.61, 3.7, 30.06], [-1.89, 3.07, 30.06], [-0.81, 8.29, 30.08], [3.25, 7.95, 30.08], [-1.97, 9.17, 30.08], [0.36, 7.44, 30.08], [-1.73, 1.48, 29.19], [1.4, 10.02, 29.19], [-1.75, 10.0, 28.74], [0.07, 6.63, 28.75], [-2.86, 2.78, 28.59], [2.52, 8.71, 28.59], [-1.64, 6.2, 28.38], [-0.02, 10.37, 28.3], [-1.41, 4.63, 27.34], [-0.72, 7.51, 27.4], [1.0, 6.86, 27.21], [3.49, 7.15, 27.11], [-1.06, 9.19, 27.4], [2.25, 7.8, 27.34], [-2.54, 3.59, 27.26], [-0.12, 10.31, 26.63], [-1.82, 6.33, 26.74], [-0.27, 6.51, 26.04], [-1.53, 9.95, 25.95], [-4.71, 6.25, 42.5], [-4.23, 7.81, 42.52], [-5.73, 7.45, 41.99], [-3.2, 6.62, 41.99], [-5.76, 5.89, 41.2], [-4.94, 8.83, 41.22], [-3.18, 8.23, 41.23], [-2.14, 13.4, 41.44], [-4.03, 5.37, 41.2], [-3.26, 14.19, 41.09], [-1.02, 12.59, 41.1], [-3.01, 6.6, 40.28], [-5.9, 7.5, 40.26], [-8.99, 7.48, 39.87], [-1.25, 11.7, 39.86], [-4.2, 7.91, 39.79], [-4.71, 6.19, 39.77], [-2.92, 11.3, 39.32], [-7.32, 7.87, 39.31], [-2.72, 9.75, 38.42], [-1.99, 12.61, 38.42], [-0.25, 11.98, 38.42], [-3.76, 4.49, 38.39], [-8.3, 6.69, 38.42], [-4.92, 5.36, 38.42], [-3.93, 8.7, 38.43], [-7.32, 7.88, 37.52], [-2.92, 11.3, 37.51], [-4.7, 6.21, 37.07], [-4.2, 7.9, 37.06], [-1.24, 11.71, 37.0], [-8.98, 7.48, 36.99], [-5.89, 7.49, 36.55], [-3.03, 6.61, 36.54], [-5.69, 5.93, 35.64], [-4.97, 8.79, 35.64], [-3.23, 8.18, 35.64], [-2.13, 13.38, 35.64], [-4.02, 5.44, 35.64], [-3.28, 14.26, 35.64], [-0.96, 12.52, 35.64], [-3.03, 6.6, 34.74], [-5.89, 7.49, 34.73], [-8.98, 7.48, 34.28], [-1.24, 11.71, 34.27], [-4.21, 7.9, 34.22], [-4.69, 6.21, 34.2], [-2.92, 11.3, 33.76], [-7.32, 7.88, 33.75], [-2.72, 9.74, 32.85], [-2.0, 12.6, 32.85], [-0.26, 12.0, 32.85], [-3.78, 4.49, 32.85], [-8.31, 6.71, 32.85], [-4.93, 5.36, 32.85], [-3.93, 8.7, 32.85], [-7.32, 7.88, 31.95], [-2.92, 11.3, 31.94], [-4.7, 6.21, 31.5], [-4.2, 7.9, 31.48], [-1.24, 11.71, 31.43], [-8.98, 7.48, 31.42], [-5.89, 7.49, 30.97], [-3.03, 6.61, 30.96], [-5.69, 5.94, 30.04], [-4.95, 8.79, 30.03], [-3.23, 8.17, 30.05], [-2.11, 13.37, 30.06], [-4.01, 5.42, 30.08], [-3.25, 14.26, 30.05], [-0.96, 12.51, 30.06], [-3.06, 6.59, 29.22], [-5.87, 7.49, 29.09], [-8.97, 7.47, 28.67], [-1.2, 11.71, 28.69], [-4.2, 7.91, 28.57], [-4.68, 6.2, 28.57], [-2.87, 11.33, 28.11], [-7.31, 7.86, 28.06], [-2.74, 9.69, 27.22], [-1.87, 12.62, 27.22], [-0.1, 11.96, 27.35], [-3.69, 4.43, 27.16], [-8.28, 6.69, 27.21], [-4.82, 5.28, 27.31], [-3.95, 8.76, 27.23], [-7.56, 7.97, 26.21], [-2.69, 11.3, 26.27], [-0.92, 11.61, 25.89], [-9.28, 7.7, 25.76], [-6.03, 11.33, 42.5], [-5.55, 12.89, 42.52], [2.85, 4.91, 41.99], [-4.52, 11.7, 41.99], [-7.08, 10.97, 41.2], [3.63, 6.29, 41.22], [-4.5, 13.31, 41.23], [0.5, 3.24, 41.44], [-5.35, 10.46, 41.2], [-0.62, 4.03, 41.09], [1.62, 2.42, 41.1], [-4.33, 11.68, 40.28], [2.68, 4.95, 40.26], [-0.41, 4.94, 39.87], [-8.5, 9.16, 39.86], [-5.52, 12.99, 39.79], [-6.02, 11.28, 39.77], [-0.28, 1.14, 39.32], [1.25, 5.33, 39.31], [-4.04, 14.83, 38.42], [0.65, 2.44, 38.42], [-7.5, 9.44, 38.42], [-5.08, 9.57, 38.39], [0.28, 4.15, 38.42], [-6.24, 10.44, 38.42], [4.64, 6.16, 38.43], [1.26, 5.33, 37.52], [-0.28, 1.14, 37.51], [-6.01, 11.29, 37.07], [-5.52, 12.98, 37.06], [-8.49, 9.17, 37.0], [-0.41, 4.94, 36.99], [2.69, 4.95, 36.55], [-4.35, 11.69, 36.54], [-7.01, 11.01, 35.64], [3.61, 6.25, 35.64], [-4.55, 13.27, 35.64], [0.51, 3.22, 35.64], [-5.34, 10.52, 35.64], [-0.64, 4.09, 35.64], [1.67, 2.35, 35.64], [-4.35, 11.69, 34.74], [2.69, 4.95, 34.73], [-0.41, 4.94, 34.28], [-8.49, 9.17, 34.27], [-5.52, 12.98, 34.22], [-6.01, 11.29, 34.2], [-0.28, 1.14, 33.76], [1.26, 5.34, 33.75], [-4.04, 14.82, 32.85], [0.64, 2.44, 32.85], [-7.51, 9.45, 32.85], [-5.1, 9.57, 32.85], [0.27, 4.17, 32.85], [-6.25, 10.45, 32.85], [4.64, 6.16, 32.85], [1.26, 5.33, 31.95], [-0.28, 1.14, 31.94], [-6.01, 11.29, 31.5], [-5.52, 12.98, 31.48], [-8.49, 9.17, 31.43], [-0.41, 4.94, 31.42], [2.69, 4.95, 30.97], [-4.35, 11.69, 30.96], [-6.99, 11.02, 30.04], [3.63, 6.25, 30.07], [-4.52, 13.25, 30.04], [0.54, 3.18, 30.09], [-5.31, 10.51, 30.04], [-0.62, 4.05, 30.11], [1.72, 2.34, 30.06], [-4.35, 11.69, 29.11], [2.7, 4.97, 29.15], [-0.39, 4.89, 28.78], [-8.45, 9.18, 28.7], [-5.53, 13.01, 28.61], [-6.02, 11.3, 28.56], [-0.29, 1.15, 28.3], [1.25, 5.31, 28.22], [-4.11, 14.83, 27.29], [0.64, 2.49, 27.42], [-7.51, 9.53, 27.18], [-5.1, 9.59, 27.09], [0.26, 4.1, 27.46], [-6.24, 10.47, 27.2], [4.6, 6.24, 27.29], [0.95, 5.07, 26.41], [-0.27, 1.22, 26.61], [1.15, 1.67, 25.94], [-1.47, 5.47, 25.52]], "largest_force_eV_per_A": 0.11}, "notes_on_the_results": {"warnings": ["The slab of B₄C carries a field, by which its levels are put 0.15 eV higher at the interface than in its middle. The values are less sure for that.", "Alone, the slab of B₄C has states deep in its gap, as a face that isn't fully reconstructed does. Its bare levels, the dipole and the work may therefore be far from a real surface's, and so may the line-up where the crystals hardly bond.", "The joined cell has rearranged, moving an atom of Nd in Nd₂O₂S by 1.5 Å and an atom of B in B₄C by 1.2 Å, and another search could end elsewhere.", "Alone, the slab of B₄C has rearranged, moving an atom of B by 2.0 Å. Its bare levels are that slab's, and the work is measured against it.", "The joined cell is the search's own, and wasn't started again from the lower bare film, so it may not be the lowest. A lower one would have a higher work, and could have another line-up and dipole.", "The comparison with measurements had each search's own bare slabs and joined cell, so it doesn't test a work that is found this way."]}, "run_times": ["structure search with the learned potential PET-MAD and D3 (390 atoms): 2,165 s on 16 vCPUs (AMD EPYC).", "r²SCAN+rVV10 potentials and edges of a bulk crystal in our DFT code, 2 runs (5 to 15 atoms): 5 to 6 s each on 16 vCPUs (AMD EPYC).", "HSE06 band edges of a bulk crystal in our DFT code (5 atoms): 36 s on 16 vCPUs (AMD EPYC).", "HSE06 band edges of a bulk crystal in our DFT code (15 atoms): 6 s on 16 vCPUs (AMD EPYC).", "r²SCAN+rVV10 relaxation of a slab in our DFT code, 5 runs (120 to 390 atoms): 109 to 3,567 s each on 16 vCPUs (AMD EPYC, Intel Xeon).", "r²SCAN+rVV10 single point of a slab in our DFT code, 5 runs (120 to 390 atoms): 31 to 333 s each on 16 vCPUs (AMD EPYC, Intel Xeon).", "r²SCAN+rVV10 relaxation of the film that starts from the table's slab in our DFT code (270 atoms): 717 s on 16 vCPUs (Intel Xeon).", "r²SCAN+rVV10 single point of the film that starts from the table's slab in our DFT code (270 atoms): 172 s on 16 vCPUs (Intel Xeon).", "HSE06 band edges of Nd₂O₂S, at listed points and over the zone, in our DFT code (5 atoms): 9 s on 16 vCPUs (AMD EPYC).", "HSE06 band edges of B₄C, at listed points and over the zone, in our DFT code (15 atoms): 14 s on 16 vCPUs (AMD EPYC)."]}